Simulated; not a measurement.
{"reaction": "HfI4 + AlCl3 → HfClI3 + AlCl2I", "what": "Exchange of ligands in the gas: I on Hf changes places with Cl on the Al of AlCl3.", "about": "One reaction of two uncharged molecules in the gas. The first is a precursor for atomic layer or chemical vapour deposition, a fragment of one or the product of its earlier exchanges, and the other a co-reactant, etchant, by-product or radical that it may meet. Such reactions run where doses overlap, and are only analogues of those on a surface. The reaction was listed by rule, so the same pair may react faster in another way, and its molecules may never have been made. Each is taken as a monomer, though some, such as BH3 and many of Al's, dimerise. Formulas show which atoms are joined, and no multiple bonds.", "method": {"program": "PySCF 2.15.1, in Gaussian basis sets with density fitting. Elements beyond Kr have scalar-relativistic core potentials, and lighter ones no relativity.", "search": "The learned potential OrbMol-v2 searched each molecule's shapes, conformers and spins. It sought the path from random guesses with the bonds half made, and by drawing the free molecules together, and followed each saddle down on both sides. Isomers of one complex are taken to interconvert freely.", "structures": "The lowest few forms of each molecule and the lowest path's saddles were relaxed in ωB97X-D3(BJ), in def2-TZVP with def2-SVP on C and H. So were that path's intermediates, and the reactants' complex and the deepest one where the potential binds them by over 34 kJ/mol, in one whole spin. That functional also gave the harmonic vibrations (by finite differences), the dipoles, the Mayer bond orders and the Hirshfeld charges, whose free atoms are spherical, spin-restricted Hartree–Fock ones.", "energies": "Single points on those structures in def2-TZVPD, with no counterpoise correction. ωB97M-V is the main method, and each molecule has the spin that is lowest in it. Open shells are unrestricted, and so is a singlet saddle, pair's complex or molecule with a partly filled d shell, where ωB97X-D3(BJ) finds that lower. Those states were tested for stability only in that functional, from which the others start. The d⁰ molecules of Cr, Ru and Os were tested too, unless a doubt says otherwise, but are taken as open shells only where all four functionals prefer that by 8 kJ/mol or more, since exact exchange favours it. Other singlet molecules are restricted and untested. r²SCAN has no exact exchange, and usually puts barriers too low. Spin–orbit coupling is left out, but for the levels of free O, OH and halogen atoms, which are from separate first-order PBE0 runs in our DFT code.", "CCSD(T)": "On restricted Hartree–Fock orbitals with a frozen core, in def2-TZVPP, plus MP2's change on going to def2-QZVPP. It isn't extrapolated to a complete basis. Transition metals' outer s and p shells, and the d shells of Ga to Br and In to I, are correlated in these valence bases with no counterpoise correction, which overbinds their saddles and complexes (by up to 26 kJ/mol, or 39%, in a few tests in MP2).", "thermal_terms": "Ideal gases at 1 bar, of rigid rotors with unscaled harmonic vibrations, each in one conformer. The entropy of modes under about 100 cm⁻¹ is damped by Grimme's formula. All the methods share these terms.", "rates": "Transition-state theory from the free reactants over each saddle, with Eckart's tunnelling. That is in series with their meeting, as hard spheres 5 Å across, and with the products' parting, by detailed balance with such a meeting (or for a single product, with its falling apart at kT/h). They're forward rates, in the limit of high pressure, with any complex in a steady state. An error of 10 kJ/mol changes one eightfold at 300 °C. The shared entropies' error can be tenfold too, and isn't in the spread."}, "known_errors": ["Against measurements on small molecules, ωB97M-V missed three of our five marks. Its reaction enthalpies are off by 7 kJ/mol on average (8%) in 27 cases with no transition metal, which passed, and by 20 (24%) in 14 with one, which missed. Its 16 rates of abstraction are off threefold on average, which passed. Its 12 other rates are off twentyfold, and their changes between like cases by 106%, which missed. The worst are its only two of transition metals: Ti(NMe2)4 with NH3 is ten million times too slow, for no known reason, and Fe(CO)4 with H2, which changes spin, 20,000 times too fast. Its 20 activation energies are off by 7 kJ/mol (42%), which missed. In that order CCSD(T), which lacks that Ti case, is off by 6%, 16%, elevenfold, eightfold and 21%. Four more cases have no calculated rate. Nearly all the rates are of silanes and germanes, and none is of Mo, W, Ru, Rh or Ir, nor of an exchange between centres, a silylation, an addition to an oxo or a transfer of O.", "In 47 random cases with a rate, most of them small, a separate search from other random starts gave one over ten times higher in 1 (2%), by 300,000 times, and over ten times lower in 2.", "DFT refines only the potential's lowest saddle for a stage, unless that fails. "], "molecules": {"HfI4": {"spin": "singlet", "reacting_bonds": ["Hf–I 2.64 Å, order 1.26"], "charges_e": ["Hf +0.39"], "dipole_D": 0.0, "symmetry_number": 12}, "AlCl3": {"spin": "singlet", "reacting_bonds": ["Al–Cl 2.07 Å, order 1.27"], "charges_e": ["Al +0.54"], "dipole_D": 0.0, "symmetry_number": 6}, "HfClI3": {"spin": "singlet", "reacting_bonds": ["Hf–Cl 2.31 Å, order 1.20"], "charges_e": ["Hf +0.45"], "dipole_D": 0.43, "symmetry_number": 3}, "AlCl2I": {"spin": "singlet", "reacting_bonds": ["Al–I 2.42 Å, order 1.29"], "charges_e": ["Al +0.47"], "dipole_D": 0.6, "symmetry_number": 2}}, "reaction_enthalpy_at_298_K_kJ_mol": {"ωB97M-V": -5.0, "PW6B95-D3(BJ)": -2.1, "PBE0-D3(BJ)": -4.3, "r²SCAN-D4": -4.4, "CCSD(T)": 0.8, "range": "5.8 kJ/mol, of values near zero", "signs": "too near zero to tell"}, "of_which_zero_point_kJ_mol": 0.0, "reaction_entropy_at_298_K_J_mol_K": 26.6, "ωB97M-V_reaction_free_energy_at_1_bar_kJ_mol": {"100 °C": -15.0, "200 °C": -17.8, "300 °C": -20.6, "400 °C": -23.4}, "paths": [{"whole_spin": "singlet", "tries": 64, "path": "The lowest found. A lower one may exist.", "stages": [{"no_barrier": "On the potential the free reactants can fall together into an intermediate with both the old and the new bonds with no barrier. ωB97X-D3(BJ) single points at 22 places on that approach, from +4 to -113 kJ/mol over those molecules in their lowest spins, show none over 4 kJ/mol, though one between two of them wouldn't show, and that functional and basis tend to bind more than ωB97M-V does."}, {"no_barrier": "On the potential the free products can fall together into an intermediate with both the old and the new bonds with no barrier. ωB97X-D3(BJ) single points at 21 places on that approach, from +3 to -115 kJ/mol over those molecules in their lowest spins, show none over 4 kJ/mol, though one between two of them wouldn't show, and that functional and basis tend to bind more than ωB97M-V does."}], "lowest_complexes_found": [{"what": "an intermediate with both the old and the new bonds", "enthalpy_over_the_free_reactants_at_298_K_kJ_mol": {"ωB97M-V": -91.1, "PW6B95-D3(BJ)": -105.7, "PBE0-D3(BJ)": -93.7, "r²SCAN-D4": -76.3, "range": "29.4 kJ/mol, 32% of their mean size", "signs": "agree"}, "entropy_at_298_K_J_mol_K": -171.2, "parting": ["Hf–I 3.01 Å, order 0.52", "Al–Cl 2.18 Å, order 0.89"], "forming": ["Hf–Cl 2.70 Å, order 0.42", "Al–I 2.51 Å, order 0.87"], "other_bonds_between_the_two": ["Hf–Cl 2.70 Å, order 0.42"], "charge_on_the_first_reactants_atoms_e": -0.03}]}], "rates": {"no_saddle": "The methods enter only by the reaction's free energy, so their agreement says nothing of the rate's error.", "°C": [100, 200, 300, 400], "log10_rate_constant_cm3_per_molecule_and_s": {"ωB97M-V": [-9.7, -9.6, -9.6, -9.6], "PW6B95-D3(BJ)": [-9.7, -9.6, -9.6, -9.6], "PBE0-D3(BJ)": [-9.7, -9.6, -9.6, -9.6], "r²SCAN-D4": [-9.7, -9.6, -9.6, -9.6], "CCSD(T)": [-9.7, -9.7, -9.6, -9.6], "range": [0.0, 0.1, 0.0, 0.0]}, "ωB97M-V_log10_chance_per_collision": [0.0, 0.0, 0.0, 0.0], "ωB97M-V_limited_at_300_°C_by": "the reactants' meeting, so this is only a ceiling, and the need to line up can make the real rate far lower"}, "run_times": ["search over shapes, conformers and spins, with the learned potential OrbMol-v2, 4 runs (4 to 5 atoms): 13 to 15 s each on 4 vCPUs (AMD EPYC, Intel Xeon).", "ωB97X-D3(BJ) relaxations and vibrations, and single points in four functionals, in PySCF, 3 runs (4 to 5 atoms): 58 to 312 s each on 8 vCPUs (AMD EPYC).", "ωB97X-D3(BJ) relaxations and vibrations, and single points in four functionals, in PySCF (4 atoms): 68 s on 4 vCPUs (AMD EPYC).", "search for a reaction's path, with the learned potential OrbMol-v2 (9 atoms): 166 s on 16 vCPUs (AMD EPYC).", "ωB97X-D3(BJ) single points along a path, in PySCF, 2 runs (9 atoms): 574 to 874 s each on 16 vCPUs (AMD EPYC).", "ωB97X-D3(BJ) relaxation of a complex, its vibrations, and single points in four functionals, in PySCF, 3 runs (9 atoms): 2,031 to 2,875 s each on 16 vCPUs (AMD EPYC).", "CCSD(T) in a triple-zeta basis, and MP2 in that and a quadruple-zeta one, in PySCF, 2 runs (5 atoms): 960 to 1,367 s each on 16 vCPUs (AMD EPYC).", "CCSD(T) in a triple-zeta basis, and MP2 in that and a quadruple-zeta one, in PySCF (4 atoms): 81 s on 4 vCPUs (AMD EPYC).", "CCSD(T) in a triple-zeta basis, and MP2 in that and a quadruple-zeta one, in PySCF (4 atoms): 86 s on 8 vCPUs (Intel Xeon)."]}